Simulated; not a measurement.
{"material": "Pmmn TaNi₃(010) on Fm-3m Li₂S(111)", "family": "metals on semiconductors and insulators", "design": {"substrate": "Li2S", "film": "TaNi3", "fit": 1}, "method": "One abrupt interface between two stoichiometric slabs in vacuum, at 0 K, with the film strained to the substrate. Indices are on the axes of each space group's standard setting. Each crystal was relaxed beforehand in r²SCAN+rVV10 in VASP. The learned potential PET-MAD ranked its faces and endings, and with D3 chose the arrangement, and but for magnetic metals and some other magnets set the film's thinning and inner displacements and each slab's far face, which DFT holds as they are. r²SCAN+rVV10 in our DFT code (PAW, 480 eV, dipole correction) relaxed up to 6 Å on each side of the interface, and the same atoms of each slab alone, for up to three pairs of endings. The values are those of the pair with the highest work of separation less the cost of its two cuts, which is the potential's less what the bare slabs gain in DFT. Band edges are those of the unstrained bulk crystals in HSE06, plus any spin–orbit shift from r²SCAN in VASP, lined up by the atoms' potentials in each slab's middle, and followed to the interface along any field there.", "check_against_measurements": {"summary": "The barriers were compared with published measurements on 249 pairs, whatever face was measured and with a pair's two barriers related by its measured gap, and were 0.45 eV off for electrons and 0.53 for holes (root mean square), with the largest misses on wide gaps. Their differences between two substrates under one metal beat predicting none, though for electrons only narrowly without the gaps of over 5 eV, but those between two metals on one substrate didn't: they were 0.44 eV off against 0.38, though 70% of those measured at 0.2 eV or more had the right sign. The works were compared with those of 62 pairs, mostly from liquid drops on ceramics or glass and then raised by 28% (the median by which the solid metals' calculated surface energies exceed their liquids' measured surface tensions), and were 0.76 J/m² too high on average, most of all on nitrides, SiC and diamond, and their differences were worse than predicting none (1.04 against 0.54 J/m²). The dipole is unchecked. Where two metals' barriers were calculated to differ by 0.65 eV or more, the measured difference was typically a third of that, so a ranking of metals is the calculation's, and may not hold in real contacts. The 25 electron barriers that were calculated at 0.6 eV or less, with 1.5 eV or more for holes, were 0.5 eV too low on average. About a fifth of the library was added after this comparison: most of its magnets, ordered alloys and semimetals, every crystal of over 24 atoms, and those with Pr, Nd or a noble gas. Eleven electron barriers with those metals, seven of them Cr's, were then 0.77 eV off, or 0.43 without Cr on BN, which was 2.2 eV too low. Three more were stopped unfinished.", "properties": {"electron barrier": {"bar": "missed, with an error in a change of substrate of 0.63 eV, against a bar of 0.40 and 1.31 for predicting no change", "least_change_taken_as_resolved": "0.65 eV"}, "hole barrier": {"bar": "missed, with an error in a change of substrate of 0.80 eV, against a bar of 0.40 and 1.71 for predicting no change", "least_change_taken_as_resolved": "0.8 eV"}}, "failed": {"a barrier's change between two metals on one substrate": "an error of 0.44 eV, against a bar of 0.40 and 0.38 for predicting no change", "work of separation": "an error in a change of 1.04 J/m², against a bar of 0.45 and 0.54 for predicting no change"}}, "known_limit": "Against measurements of liquid metals on crystals with a gap, this method's works of separation did worse than predicting no change. They are those of ideal, clean faces, and can be many times the measured ones, above all on diamond, SiC and nitrides. Our DFT code often warns that a k-mesh, which is shifted off Γ, lacks the crystal's symmetry. For 107 bulk crystals with that warning, the HSE06 gaps were within 0.1 eV of VASP's. Its effect on the slabs is untested.", "warnings": ["Nothing tests how far the two crystals would react in time, or whether this interface could be grown. Other faces, endings or oxygen contents can give very different values."], "substrate": {"formula": "Li2S", "space_group": "Fm-3m", "lattice_lengths_A": [5.66, 5.66, 5.66], "face": "(111)", "cells_in_the_ending": 1, "outer_planes_before_relaxing": "Li, S at 0.8 Å, Li at 1.6 Å", "on_the_relaxed_bare_face": "each element's outermost atom lies at a depth of 0.0 Å for Li and 0.7 Å for S", "hse06_gap_eV": 4.32, "r2scan_rvv10_gap_without_spin_orbit_coupling_eV": 3.8, "spin_orbit_coupling_included": false, "bare_ionisation_energy_eV": 5.18, "bare_electron_affinity_eV": 0.86}, "film": {"formula": "TaNi3", "space_group": "Pmmn", "lattice_lengths_A": [4.198, 5.043, 4.493], "face": "(010)", "cells_in_the_ending": 1, "outer_planes_before_relaxing": "Ni₂, TaNi at 1.3 Å, Ni₂ at 2.5 Å", "on_the_relaxed_bare_face": "each element's outermost atom lies at a depth of 0.0 Å for Ni and 1.2 Å for Ta", "note": "The lattice lengths are the unstrained crystal's, and the bare levels the strained film's.", "bare_work_function_eV": 4.82}, "fit": "3 cells of TaNi₃(010) on 4 of Li₂S(111), with [100] along [10-1], in 55.5 Å² and 132 atoms; the film is strained by +2.9% and −4.7% in the plane and +0.9% along its normal", "values": {"electron_barrier_eV": 1.15, "hole_barrier_eV": 3.17, "work_of_separation_J_per_m2": 1.31, "shortest_distance_across_A": 2.26, "interface_dipole_eV": 2.82}, "standard_errors": {}, "definitions": {"electron_barrier_eV": "The substrate's conduction edge less the Fermi level.", "hole_barrier_eV": "The Fermi level less the substrate's valence edge.", "work_of_separation_J_per_m2": "The energy to part the interface into two relaxed slabs, with the film still strained.", "shortest_distance_across_A": "The shortest distance between an atom of the substrate and one of the film.", "interface_dipole_eV": "How far joining raises the film's levels against the substrate's, from where a common vacuum level puts them."}, "search": ["the learned potential PET-MAD, with D3's dispersion, relaxed 48 placings of 3 pairs of endings, and has a work of separation of 1.63 J/m² for this one", "Li₂S ends, before relaxing and in one cell of its face, in Li, S at 0.8 Å, Li at 1.6 Å", "TaNi₃ ends, before relaxing and in one cell of its face, in Ni₂, TaNi at 1.3 Å, Ni₂ at 2.5 Å"], "other_endings": ["in the same DFT with TaNi₃ ending in Ni, TaNi at 1.3 Å, Ni₂ at 2.5 Å (the cut goes through a plane of Ni₂, and leaves it partly filled, with Ni), which ranks 0.23 J/m² behind: electron barrier 1.23 eV, hole barrier 3.09 eV, dipole +2.45 eV and work of separation 1.32 J/m², with a bare work function of 4.54 eV for TaNi₃ and Ni–S nearest across (its joined cell's furthest atom, of Li, moved 1.00 Å)", "in the same DFT with TaNi₃ ending in TaNi, Ni₂ at 1.3 Å, TaNi at 2.5 Å, which ranks 0.32 J/m² behind: electron barrier 0.78 eV, hole barrier 3.55 eV, dipole +2.27 eV and work of separation 0.99 J/m², with a bare work function of 3.91 eV for TaNi₃ and Ni–Li nearest across (its joined cell's furthest atom, of Li, moved 1.13 Å)"], "bonding": "shortest distance across 2.26 Å (Ni–Li, the film's atom first); contacts within 1.17 times their covalent radii and 0.7 Å of both atoms' shortest: Ni–Li 27.0 per nm² at 2.26–2.84 Å, Ni–S 10.8 per nm² at 2.30–2.49 Å", "structure": {"cell_A": [[4.002, 0.0, 0.0], [0.0, 13.864, 0.0], [0.0, 0.0, 44.8]], "symbols": "Li S Li Li S Li Li S Li Li S Li Li S Li Li S Li Li S Li Li S Li Li S Li Li S Li Li S Li Li S Li Li S Li Li S Li Li S Li Li S Li Li S Li Li S Li Li S Li Li S Li Li S Li Li S Li Li S Li Li S Li Ta Ni Ni Ni Ta Ni Ni Ni Ta Ni Ni Ni Ta Ni Ni Ni Ta Ni Ni Ni Ta Ni Ni Ni Ta Ni Ni Ni Ta Ni Ni Ni Ta Ni Ni Ni Ta Ni Ni Ni Ta Ni Ni Ni Ta Ni Ni Ni Ta Ni Ni Ni Ta Ni Ni Ni Ta Ni Ni Ni", "substrate_atoms": 72, "positions_from_the_learned_potential_A": [[0.0, 0.0, 7.15], [2.0, 1.16, 7.81], [0.0, 2.31, 8.66], [2.0, 1.15, 10.27], [0.0, 2.31, 11.09], [4.0, -0.0, 11.89], [0.0, 2.31, 13.53], [4.0, -0.0, 14.35], [2.0, 1.16, 15.16], [4.0, -0.0, 16.8], [2.0, 1.16, 17.61], [0.0, 2.31, 18.43], [2.0, 1.16, 20.06], [0.05, 2.32, 20.98], [3.94, 0.0, 21.59], [0.13, 2.15, 23.54], [3.82, 13.67, 24.02], [1.8, 0.4, 25.06], [2.0, 3.47, 7.15], [0.0, 4.62, 7.81], [2.0, 5.78, 8.66], [0.0, 4.62, 10.27], [2.0, 5.78, 11.09], [2.0, 3.47, 11.89], [2.0, 5.78, 13.53], [2.0, 3.47, 14.35], [4.0, 4.62, 15.16], [2.0, 3.47, 16.8], [0.0, 4.62, 17.61], [2.0, 5.78, 18.43], [0.0, 4.62, 20.06], [2.04, 5.78, 21.03], [2.07, 3.44, 21.81], [2.22, 5.94, 23.51], [2.26, 3.33, 24.4], [0.48, 4.77, 24.89], [0.0, 6.93, 7.15], [2.0, 8.09, 7.81], [0.0, 9.24, 8.66], [2.0, 8.09, 10.27], [0.0, 9.24, 11.09], [4.0, 6.93, 11.89], [0.0, 9.24, 13.53], [4.0, 6.93, 14.35], [2.0, 8.09, 15.16], [4.0, 6.93, 16.8], [2.0, 8.09, 17.61], [0.0, 9.24, 18.43], [2.0, 8.09, 20.06], [3.97, 9.22, 20.85], [0.07, 6.94, 21.7], [3.85, 9.23, 23.21], [0.14, 7.11, 24.37], [1.69, 8.72, 25.07], [2.0, 10.4, 7.15], [0.0, 11.55, 7.81], [2.0, 12.71, 8.66], [0.0, 11.55, 10.27], [2.0, 12.71, 11.09], [2.0, 10.4, 11.89], [2.0, 12.71, 13.53], [2.0, 10.4, 14.35], [4.0, 11.55, 15.16], [2.0, 10.4, 16.8], [0.0, 11.55, 17.61], [2.0, 12.71, 18.43], [0.0, 11.55, 20.06], [1.97, 12.72, 20.79], [1.95, 10.42, 21.51], [1.84, 12.71, 23.1], [1.79, 10.54, 23.88], [3.77, 11.41, 24.51], [3.49, 5.9, 37.53], [1.49, 9.05, 37.65], [3.49, 8.27, 36.46], [1.49, 6.86, 36.41], [1.48, 9.18, 35.17], [3.49, 6.12, 35.14], [1.49, 6.84, 33.88], [3.49, 8.28, 33.84], [3.49, 5.94, 32.59], [1.49, 9.01, 32.6], [3.49, 8.3, 31.35], [1.49, 6.86, 31.32], [1.5, 9.2, 30.04], [3.48, 6.14, 30.1], [1.47, 6.86, 28.86], [3.5, 8.3, 28.78], [3.43, 5.9, 27.64], [1.54, 8.98, 27.49], [3.54, 8.1, 26.37], [1.45, 6.65, 26.36], [3.49, 1.28, 37.53], [1.49, 4.43, 37.65], [3.49, 3.64, 36.46], [1.49, 2.24, 36.41], [1.48, 4.56, 35.17], [3.49, 1.5, 35.14], [1.49, 2.22, 33.88], [3.49, 3.66, 33.84], [3.49, 1.32, 32.59], [1.49, 4.39, 32.6], [3.48, 3.65, 31.36], [1.48, 2.22, 31.31], [1.46, 4.58, 30.06], [3.48, 1.48, 30.08], [1.46, 2.22, 28.85], [3.44, 3.64, 28.82], [3.47, 1.31, 27.57], [1.38, 4.41, 27.54], [3.3, 3.62, 26.42], [1.39, 2.29, 26.39], [3.49, 10.53, 37.53], [1.49, 13.67, 37.65], [3.49, 12.89, 36.46], [1.49, 11.48, 36.41], [1.48, 13.8, 35.17], [3.49, 10.74, 35.14], [1.49, 11.46, 33.88], [3.49, 12.9, 33.84], [3.49, 10.56, 32.59], [1.49, 13.63, 32.6], [3.49, 12.9, 31.33], [1.5, 11.48, 31.28], [1.5, 13.79, 30.01], [3.51, 10.75, 30.03], [1.53, 11.45, 28.75], [3.52, 12.87, 28.7], [3.56, 10.53, 27.49], [1.53, 13.62, 27.45], [3.59, 12.98, 26.27], [1.62, 11.35, 26.19]], "relaxed_positions_A": [[0.0, 0.0, 7.15], [2.0, 1.16, 7.81], [0.0, 2.31, 8.66], [2.0, 1.15, 10.27], [0.0, 2.31, 11.09], [4.0, 0.0, 11.89], [0.0, 2.31, 13.53], [4.0, 0.0, 14.35], [2.0, 1.16, 15.16], [4.0, 0.0, 16.8], [2.0, 1.16, 17.61], [0.0, 2.31, 18.43], [2.0, 1.16, 20.06], [0.05, 2.32, 20.94], [3.94, 0.02, 21.62], [0.14, 2.17, 23.63], [3.82, 13.67, 24.03], [1.81, 0.42, 25.08], [2.0, 3.47, 7.15], [0.0, 4.62, 7.81], [2.0, 5.78, 8.66], [0.0, 4.62, 10.27], [2.0, 5.78, 11.09], [2.0, 3.47, 11.89], [2.0, 5.78, 13.53], [2.0, 3.47, 14.35], [4.0, 4.62, 15.16], [2.0, 3.47, 16.8], [0.0, 4.62, 17.61], [2.0, 5.78, 18.43], [0.0, 4.62, 20.06], [2.05, 5.78, 21.0], [2.08, 3.44, 21.84], [2.23, 5.91, 23.57], [2.28, 3.37, 24.37], [0.5, 4.76, 24.97], [0.0, 6.93, 7.15], [2.0, 8.09, 7.81], [0.0, 9.24, 8.66], [2.0, 8.09, 10.27], [0.0, 9.24, 11.09], [4.0, 6.93, 11.89], [0.0, 9.24, 13.53], [4.0, 6.93, 14.35], [2.0, 8.09, 15.16], [4.0, 6.93, 16.8], [2.0, 8.09, 17.61], [0.0, 9.24, 18.43], [2.0, 8.09, 20.06], [3.97, 9.22, 20.84], [0.08, 6.93, 21.74], [3.85, 9.24, 23.23], [0.15, 7.11, 24.37], [1.68, 8.73, 25.1], [2.0, 10.4, 7.15], [0.0, 11.55, 7.81], [2.0, 12.71, 8.66], [0.0, 11.55, 10.27], [2.0, 12.71, 11.09], [2.0, 10.4, 11.89], [2.0, 12.71, 13.53], [2.0, 10.4, 14.35], [4.0, 11.55, 15.16], [2.0, 10.4, 16.8], [0.0, 11.55, 17.61], [2.0, 12.71, 18.43], [0.0, 11.55, 20.06], [1.97, 12.72, 20.78], [1.95, 10.42, 21.53], [1.84, 12.71, 23.11], [1.8, 10.54, 23.89], [3.78, 11.41, 24.53], [3.48, 5.9, 37.57], [1.48, 9.05, 37.69], [3.48, 8.26, 36.5], [1.48, 6.86, 36.44], [1.48, 9.18, 35.2], [3.48, 6.11, 35.17], [1.48, 6.84, 33.92], [3.48, 8.27, 33.87], [3.48, 5.93, 32.63], [1.48, 9.0, 32.63], [3.48, 8.3, 31.37], [1.48, 6.86, 31.36], [1.49, 9.2, 30.07], [3.47, 6.14, 30.13], [1.46, 6.87, 28.89], [3.49, 8.3, 28.82], [3.41, 5.89, 27.67], [1.54, 8.98, 27.51], [3.55, 8.11, 26.4], [1.44, 6.67, 26.4], [3.48, 1.28, 37.57], [1.48, 4.43, 37.69], [3.48, 3.64, 36.5], [1.48, 2.23, 36.44], [1.48, 4.56, 35.2], [3.48, 1.49, 35.17], [1.48, 2.22, 33.92], [3.48, 3.65, 33.87], [3.48, 1.31, 32.63], [1.48, 4.38, 32.63], [3.47, 3.65, 31.38], [1.47, 2.21, 31.34], [1.45, 4.58, 30.09], [3.47, 1.45, 30.11], [1.45, 2.21, 28.88], [3.43, 3.62, 28.86], [3.46, 1.3, 27.59], [1.36, 4.41, 27.55], [3.26, 3.59, 26.44], [1.35, 2.3, 26.42], [3.48, 10.52, 37.57], [1.48, 13.67, 37.69], [3.48, 12.88, 36.5], [1.48, 11.48, 36.44], [1.48, 13.8, 35.2], [3.48, 10.73, 35.17], [1.48, 11.46, 33.92], [3.48, 12.89, 33.87], [3.48, 10.55, 32.63], [1.48, 13.63, 32.63], [3.49, 12.9, 31.35], [1.49, 11.46, 31.32], [1.49, 13.79, 30.04], [3.5, 10.75, 30.06], [1.52, 11.44, 28.78], [3.52, 12.87, 28.75], [3.55, 10.53, 27.53], [1.53, 13.59, 27.47], [3.59, 12.98, 26.28], [1.63, 11.34, 26.19]], "largest_force_eV_per_A": 0.034}, "run_times": ["structure search with the learned potential PET-MAD and D3 (132 atoms): 371 s on 16 vCPUs (AMD EPYC).", "r²SCAN+rVV10 potentials and edges of a bulk crystal in our DFT code (3 atoms): 6 s on 16 vCPUs (AMD EPYC).", "HSE06 band edges of a bulk crystal in our DFT code (3 atoms): 5 s on 16 vCPUs (AMD EPYC).", "r²SCAN+rVV10 relaxation of a slab in our DFT code, 7 runs (60 to 132 atoms): 22 to 313 s each on 16 vCPUs (AMD EPYC, Intel Xeon).", "r²SCAN+rVV10 single point of a slab in our DFT code, 7 runs (60 to 132 atoms): 29 to 206 s each on 16 vCPUs (AMD EPYC)."]}